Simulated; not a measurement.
{"capacitor": "A film of wurtzite Al₀.₆₇Sc₀.₃₃N (0001), 8 cation planes thick, at the polar bulk's lattice, between Al(111) electrodes, polarised upwards, with one N vacancy in the layer of cation plane 3", "model": "It's a periodic stack at 0 K, which starts as one domain with abrupt, coherent interfaces, though the search may move their outermost anions. One slab of the electrode joins the film's top to the next image's bottom, which shorts the capacitor. The cell's area is 55.3 Å², each plane has 6 of the film's cations, and the electrodes are strained onto it. The alloy is one ordered arrangement, with the same composition in every layer, and its rarer cations in zigzag chains of neighbours across the film, so its gap can differ from a random alloy's. Unless a change is named, the film starts stoichiometric, in whole bilayers. Polarisation is counted from the flat, layered form's, so it points to the metal-polar face.", "method": "Plane-wave PAW DFT in VASP 6.6.1 at 520 eV, with 3 irreducible k-points, Gaussian smearing of 0.15 eV and no spin. For each face the learned potential PET-MAD proposed structures, from a basin-hopping search of the registry and the outermost atoms' places, at one orientation of the electrode. Where it found several low ones, they were ranked by three DFT steps each, in a film of 6 cation planes whose middle was held as in the bulk. The whole stack's atoms and its third cell vector were then relaxed in r²SCAN+rVV10, with PET-MAD proposing the steps. Every other method is a single point on that structure. In that relaxed stack PET-MAD tried 6 anions to take. After three DFT steps its best starts had 0.00 eV and 0.01 eV (from the unrelaxed site) over the one that was relaxed in r²SCAN+rVV10, as a neutral cell. The defect repeats every 55 Å² (1.8×10¹⁴ cm⁻²), with its nearest image 5.6 Å away. A defect can trade electrons with the electrodes, and a charged one is then a sheet of charge, which can cost more than a dilute one would. The N goes to N₂ at 0 K, with no zero-point energy or correction of the molecule's binding. Where atoms took each other's sites, the defect is given where it ended. The emptied site is carried with the cation planes beside it. The bands' shifts are those of the electrostatic potential at the cations. A barrier is the distance from the Fermi level to the film's band edge, extrapolated to its outermost cations along the straight line of the electrostatic potential at its middle's atoms, whose slope is the field. In a polar (001) fluorite that line is fitted with a tail from each face, which falls to 31% a plane, so its field is the one that the middle would have without the faces' distortions. r²SCAN+rVV10's edges are those of a crystal that repeats the film's middle, on a Γ-centred mesh and without spin–orbit coupling. A layer's offset is null where it lacks a fifth or more of the bulk's anions.", "known_errors": "These energies have no measured values to be checked against. Faces of nearly the same energy can have very different barriers, and the search can miss a lower one. Between HfO₂, Hf₀.₅Zr₀.₅O₂ and ZrO₂ on one electrode, beyond the usual shift between those films, 30% of the barriers differed by over 0.25 eV (14% of their mean), and the worst by 2.5 eV, which can reverse the change on switching. So such a difference may come from the face that was found, and not from the film or electrode.", "numerical_checks": "The relaxation took 4 DFT points, and left a largest force of 0.026 eV/Å. A single point with spin ended with no moment over 0.05 µB.", "the_film's_bulk": {"lattice": "stress-free", "atoms_in_its_cell": 12, "that_cell's_r²SCAN+rVV10_edges_A": [5.636, 5.657, 4.96], "angles_deg": [90.0, 90.0, 119.9], "gaps_eV": {"r²SCAN+rVV10": 3.28, "PBEsol": 2.8, "LDA": 2.75, "RPBE": 2.94, "TASK": 3.93, "HSE06": 4.2}, "the_polar_phase's_r²SCAN+rVV10_polarisation_across_the_film_uC_per_cm2": 106.3, "its_PBEsol_optical_permittivity": 5.7}, "the_electrodes": {"crystal": "fcc Al", "face": "Al(111)", "r²SCAN+rVV10_bulk_a_b_c_A": [3.984, 3.984, 3.984], "principal_strains_to_fit_the_film_percent": [0.5, 0.0], "atomic_planes": 5, "atoms_in_its_first_plane": {"Al": 8}}, "energy_to_make_it_eV": {"r²SCAN+rVV10": 4.86, "PBEsol": 4.31, "LDA": 4.79, "RPBE": 3.69, "the_methods_agree_in_sign": "yes", "PBEsol_on_a_finer_k-mesh": 4.39}, "without_the_defect": {"outcome": "It stays polar, with 101% of the bulk's polarisation across its middle.", "r²SCAN+rVV10_barriers_at_the_bottom_and_top_eV": {"for_electrons": [0.99, 1.13], "for_holes": [2.35, 2.22]}, "r²SCAN+rVV10_upward_field_MV_per_cm": 0.8}, "r²SCAN+rVV10_surroundings": {"the_emptied_site": {"height_above_the_bottom_cation_plane_A": 4.63, "its_nearest_atoms_before_A": "Al 1.91; Al 1.91; Sc 2.11; Sc 2.17; Sc 2.81", "and_after_A": "Al 1.92; Al 1.92; Sc 2.06; Sc 2.51; Sc 2.88"}, "electrons_that_the_electrode's_own_atoms_gain_at_the_bottom_and_top_by_Bader": [0.35, 0.06], "cation_planes_from_the_bottom": {"height_A": [0.0, 2.47, 5.01, 7.51, 10.01, 12.5, 14.97, 17.5], "cations'_offset_above_their_layer's_anions_A": [0.42, 0.42, 0.49, 0.53, 0.53, 0.52, 0.52, 0.57], "that_offset_in_the_bulk_A": [0.5, 0.5, 0.5, 0.5, 0.5, 0.5, 0.5, 0.5], "states_at_the_Fermi_level_per_eV_and_cation": [0.05, 0.0083, 0.0021, 0.00037, 0.00023, 0.00081, 0.0082, 0.056], "cations'_mean_Bader_charge_e": [2.21, 2.22, 1.98, 2.22, 2.23, 2.22, 2.23, 2.04], "that_offset_without_the_defect_A": [0.49, 0.51, 0.51, 0.51, 0.51, 0.5, 0.5, 0.54], "the_defect's_shift_of_the_bands_against_the_Fermi_level_eV": [-0.18, -0.27, -0.67, -0.41, -0.33, -0.23, -0.12, -0.02]}}, "r²SCAN+rVV10_structure": {"formula": "Sc16N47Al72", "cell_A": [[5.636, 0.0, 0.0], [0.0, 9.81, 0.0], [-2.647, 2.564, 32.383]], "only_these_atoms_are_printed": "those within 4.5 Å of the defect", "the_emptied_site_x_y_z_A": [1.98, 0.02, 4.63], "atoms_x_y_z_A": "N 2.88 1.83 1.99; N 2.88 8.02 2.00; Sc 1.88 0.02 2.12; N 5.45 0.02 2.15; Al 4.65 1.68 2.56; Al 4.65 8.17 2.56; Al 1.83 3.26 2.57; Al 1.83 6.59 2.57; N 1.75 3.11 4.46; N 4.57 1.77 4.46; N 1.75 6.73 4.46; N 4.58 8.08 4.46; Sc 5.57 0.02 4.91; Al 5.60 3.24 5.05; Al 5.60 6.60 5.05; Al 2.81 1.70 5.06; Al 2.81 8.15 5.06; N 0.05 3.14 6.93; N 2.87 1.78 6.93; N 0.05 6.70 6.93; N 2.87 8.07 6.93; N 5.48 0.02 7.05; Sc 1.91 0.02 7.52; Al 4.66 1.68 7.52; Al 4.66 8.16 7.52; Al 1.83 3.24 7.53; Al 1.83 6.60 7.53"}, "notes_on_the_results": {"doubts": ["In this stack, the bottom electrode's plane 1, counted from the film, rearranged, with atoms 0.4 Å (rms) from its crystal's sites.", "In the capacitor that it's compared with, the bottom electrode's plane 1, counted from the film, rearranged, with atoms 0.4 Å (rms) from its crystal's sites."]}, "run_times": ["r²SCAN+rVV10 relaxation of the film's bulk crystal in VASP (12 atoms): 1,844 s on 32 vCPUs (AMD EPYC).", "r²SCAN+rVV10, PBEsol, LDA, RPBE, TASK band edges of the film's bulk crystal in VASP (12 atoms): 82 s on 32 vCPUs (Intel Xeon).", "HSE06 band edges of the film's bulk crystal in VASP (12 atoms): 927 s on 32 vCPUs (AMD EPYC).", "r²SCAN+rVV10 Berry phases and PBEsol optical permittivity of the film's bulk crystal in VASP (12 atoms): 672 s on 32 vCPUs (AMD EPYC).", "r²SCAN+rVV10 relaxation of an electrode's bulk crystal in VASP (4 atoms): 194 s on 16 vCPUs (AMD EPYC).", "r²SCAN+rVV10 relaxation and single points of a molecule in VASP (2 atoms): 178 s on 16 vCPUs (AMD EPYC).", "search for an interface's structure with the learned potential PET-MAD, 2 runs (88 atoms): 438 to 482 s each on 32 vCPUs (Intel Xeon).", "first relaxation of a capacitor with the learned potential PET-MAD, 6 runs (112 to 136 atoms): 15 to 31 s each on 8 vCPUs (AMD EPYC, Intel Xeon).", "r²SCAN+rVV10 relaxation of a capacitor in VASP, with steps from PET-MAD, 8 runs (112 to 136 atoms): 1,036 to 2,783 s each on 32 vCPUs (AMD EPYC, Intel Xeon).", "search for a defect's site with the learned potential PET-MAD (136 atoms): 129 s on 32 vCPUs (Intel Xeon).", "r²SCAN+rVV10 single point of a capacitor in VASP, with Bader charges by critic2, 2 runs (135 to 136 atoms): 676 to 701 s each on 32 vCPUs (AMD EPYC, Intel Xeon).", "PBEsol, LDA, RPBE single points of a capacitor in VASP, 2 runs (135 to 136 atoms): 631 to 676 s each on 32 vCPUs (AMD EPYC, Intel Xeon).", "PBEsol single point of a capacitor in VASP, 2 runs (135 to 136 atoms): 477 to 549 s each on 32 vCPUs (AMD EPYC, Intel Xeon).", "r²SCAN+rVV10 single point of a capacitor with spin in VASP, 2 runs (135 to 136 atoms): 1,665 to 1,771 s each on 32 vCPUs (AMD EPYC, Intel Xeon).", "TASK single point of a capacitor in VASP (136 atoms): 753 s on 32 vCPUs (AMD EPYC).", "r²SCAN+rVV10 band edges and Berry phase of a crystal that repeats the film's middle in VASP (12 atoms): 106 s on 32 vCPUs (AMD EPYC)."]}